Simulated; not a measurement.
{"formula": "TaO2F", "space_group": "Cc", "property": "orbital make-up of the electronic states", "method": {"name": "r²SCAN, with Löwdin's projections of the states", "program": "our DFT code", "known_error": "In our tests on 61 crystals, our DFT code and VASP agreed within 0.05 eV on a centre and 1 point on a share nine times in ten, but another choice of orbitals often changes a share by 10 to 60% of itself, and typically moves a centre by 0.1 eV, or by 0.3 for an early metal's d and 0.7 for a metal's p."}, "notes": ["Our DFT code projects the states on free atoms' orbitals, made orthogonal by Löwdin's method, and our own script averages over energy, so counts and shares are approximate.", "A shell's centre is the mean energy of the middle 80% of its filled states, over all its element's atoms, and its marks are the means around their 10% and 90% points. Its count includes its share of the bonds, so a formally empty shell has one too.", "What a shell has below the lowest energy that is counted, as in the 2s bands of N, O and F, is left out, so its count can be short.", "Energies are from the valence-band top, and states are counted down to −12 eV. A shell may have gaps between its marks, so its centre is a mean and needn't be a level. Weight in a distant band can pull a mark far out, and the centre too.", "The shares of the highest filled and the lowest empty state are means over any states that are degenerate with them. Those within 0.3 eV can differ, since a flatter band nearby can outweigh that state.", "The rest of the states lies in shells that aren't named, such as most elements' outer s, or in no orbital, as between the atoms. Most metals' empty p shells aren't projected on, so their neighbours' counts and shares take in part of that weight.", "These states are calculated without spin–orbit coupling, which would split Ta 5d.", "The remaining notes are on the crystal's structure and ground state.", "In a wide-gap oxide of Ti, V, Nb, Ta, Mo or W, the gap in r²SCAN is typically 0 to 15% below the measured edge of absorption, by our tests.", "With spin–orbit coupling a gap in r²SCAN is usually too narrow, so it needn't be nearer the real one than the gap without."], "structure": {"cell": {"a": 9.372, "b": 5.57, "c": 5.584, "beta": 125.79}, "sites": [["Ta", "4a", 0, 0.2211, 0], ["O", "4a", 0.021, 0.0282, 0.7478], ["O", "4a", 0.2474, 0.2922, 0.2594], ["F", "4a", 0.4743, 0.0235, 0.7544]], "relaxed_in": "r²SCAN", "starting_structure": "a guess, made by putting other elements into another crystal's structure, and relaxing or resizing it with learned potentials"}, "values": {"filled_shells": {"Ta 5d": {"electrons_per_atom": 2.2, "centre_eV": -3.77, "lower_mark_eV": -5.9, "upper_mark_eV": -1.5}, "O 2p": {"electrons_per_atom": 4.8, "centre_eV": -2.22, "lower_mark_eV": -4.6, "upper_mark_eV": -0.4}, "F 2p": {"electrons_per_atom": 5.6, "centre_eV": -4.02, "lower_mark_eV": -6.0, "upper_mark_eV": -2.3}}, "shares_within_0.3_eV_of_the_valence_band_top_percent": {"O 2p": 94, "F 2p": 3, "Ta 5d": 2, "the rest": 1}, "shares_within_0.3_eV_of_the_conduction_band_bottom_percent": {"Ta 5d": 96, "O 2p": 2, "F 2p": 1, "the rest": 1}, "shares_of_the_highest_filled_state_percent": {"O 2p": 95, "F 2p": 3, "Ta 5d": 1, "the rest": 1}, "shares_of_the_lowest_empty_state_percent": {"Ta 5d": 98, "O 2p": 1, "the rest": 1}}, "ground_state": {"method": "r²SCAN", "program": "our DFT code", "energy_above_hull_meV_per_atom": 38, "magnetic_order": "none"}, "notes_on_the_results": {"notes": ["The remaining notes are on the crystal's structure and ground state.", "The crystal lies 38 meV per atom above another structure of this formula, one from our own calculations in space group P3_121."]}, "run_times": {"this_property": ["Our DFT code, r²SCAN single point with density of states (8 atoms, 7×7×7 k-mesh, 14×14×14 k-mesh for the density of states): 52 s on 16 vCPUs (Intel Xeon)."]}}